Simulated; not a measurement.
{"formula": "Cu6MnCm4S10", "space_group": "P-1", "property": "Bader charges", "method": {"name": "r²SCAN, with Bader's analysis of the density", "program": "our DFT code", "known_error": "In our tests on over 100 crystals, our DFT code's and VASP's mean charges of an element differed by 0.01 e in the median, and by about 0.3 e at most, in perchlorates, where our DFT code's match a calculation with all the electrons."}, "notes": ["Sites are numbered by element in the order of the structure's list, and are given only where an element's atoms differ by 0.05 e or more.", "A Bader charge is not an oxidation state: in a salt it's usually smaller, and in an alloy it also counts how the atoms share the space.", "Our own script averages the atoms' charges, and gives any maximum of the density on a bond between two like atoms of a non-metal or metalloid to those atoms.", "The values leave out spin–orbit coupling.", "The remaining notes are on the crystal's structure and ground state.", "Nearly all the compounds of Cm from which the hull is built are copies of like elements' compounds, so a missing competing phase is likelier than usual.", "r²SCAN can choose the wrong magnetic order, or give one to a crystal that really has none."], "caution": "The crystal's structure or ground state is in some doubt; see the notes after the results.", "values": {"mean_charges_e": {"Cu": 0.47, "Mn": 1.26, "Cm": 1.84, "S": -1.14}, "charges_of_unlike_sites_e": {"S1": -1.13, "S2": -1.11, "S3": -1.11, "S4": -1.17, "S5": -1.19}, "mean_basin_volumes_Å3": {"Cu": 12.3, "Mn": 11.5, "Cm": 19.0, "S": 22.5}}, "structure": {"cell": {"a": 6.497, "b": 7.134, "c": 8.713, "alpha": 83.75, "beta": 74.45, "gamma": 89.92}, "sites": [["Cu", "2i", 0.0638, 0.8417, 0.5507], ["Cu", "2i", 0.1558, 0.3987, 0.0728], ["Cu", "2i", 0.278, 0.6966, 0.1555], ["Mn", "1a", 0, 0, 0], ["Cm", "2i", 0.2255, 0.4283, 0.6692], ["Cm", "2i", 0.4339, 0.0887, 0.2551], ["S", "2i", 0.0291, 0.9094, 0.2829], ["S", "2i", 0.1781, 0.4064, 0.3339], ["S", "2i", 0.1986, 0.69, 0.909], ["S", "2i", 0.369, 0.2005, 0.9217], ["S", "2i", 0.4208, 0.7716, 0.4999]], "relaxed_in": "r²SCAN", "starting_structure": "a guess, made by putting other elements into another crystal's structure, with its cell estimated from like compounds, by learned potentials and a fit to DFT's volumes"}, "ground_state": {"method": "r²SCAN", "program": "our DFT code", "energy_above_hull_meV_per_atom": 12, "magnetic_order": "antiferromagnetic"}, "notes_on_the_results": {"notes": ["The remaining notes are on the crystal's structure and ground state.", "Without a U, the gap in r²SCAN of a compound with moments on an open d shell can be several times too narrow."]}, "run_times": {"this_property": ["Our DFT code, r²SCAN single point with Bader charges (42 atoms, 60 k-points, spin-polarised): 7.5 min on 16 vCPUs (Intel Xeon)."]}}